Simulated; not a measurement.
{"series": "Wet etching by H₃O⁺ (hydrolysis), with 3 further water molecules: Si(OH)₃ bound to an organic group", "what_changes": "the group that leaves", "about": "These values are gathered from the members' own records, and the series may have further members that aren't given here. A pair of members is compared in the methods that have both. The methods disagree on it if two put it in opposite orders, each by more than any stated margin, and it's otherwise too close to tell if one is within that margin. Signs are counted likewise. A percentage is null where the mean size is within the margin. Agreement between methods doesn't show that they're right.", "quantities": [{"quantity": "the free-energy barrier at 25 °C, in kJ/mol, as the largest rise from the separate reactants, their complex or an intermediate", "methods_and_checks": ["Each cluster is a free molecule, whose name gives the bond that breaks after a dash, or as atoms 1 and 2 of its SMILES, and one step's rate isn't a film's etch rate. The functionals' values are def2-TZVPD single points by PySCF 2.15.1, in SMD water unless another continuum is named, on B3LYP-D4's structures, which a learned potential proposed, and with B3LYP-D4's vibrations. Any CCSD(T) is Psi4 1.11's DLPNO, with MP2's correction to the basis limit and ωB97M-V's solvation. The separate reactants are the cluster alone, and the etchant with its waters, each at 1 mol/L but for water, which is pure. Every method's barrier is along the path whose top is the lowest found by ωB97M-V, though it may start from a minimum beside that path, and every method's highest free energy is on that same path, which needn't be the lowest by the other methods. These calculations missed their check against measurements. ωB97M-V's barriers are 13 kJ/mol (17%) off on average for molecules in water, and order 49 of 53 clearly different pairs rightly, but its differences are about as far off as the measured ones are large. Against films' etch rates it's 27 kJ/mol (30%) off for Si, Ge and their compounds, and 44 (54%) too low for metals' oxides. It orders only 24 of 35 clear pairs of films rightly, and wrongly makes nitride faster than silica in dilute HF, and Ge slower than Si in H₂O₂.", {"for": ["Si(OH)₃–CH₃", "Si(OH)₃–C₂H₅", "Si(OH)₃–CH=CH₂", "Si(OH)₃–C≡CH", "Si(OH)₃–C₆H₅", "Si(OH)₃–CH₂OH", "Si(OH)₃–CH₂F", "Si(OH)₃–CH₂Cl", "Si(OH)₃–CF₃"], "about": "H₃O⁺ has to stay beside the bond, and one of its own few waters attacks, so its barrier is probably higher than in a bath. "}, "Water's own path also runs in such a bath, so a barrier above water's doesn't mean that this etchant slows the step."], "members": [{"member": "Si(OH)₃–CH₃", "note": "Dissociative.", "PBE0-D3(BJ)": 168.1, "r²SCAN-D4": 159.2, "LC-ωPBE-D3(BJ)": 179.9, "CCSD(T)": 185.5, "ωB97M-V in C-PCM": 173.4}, {"member": "Si(OH)₃–C₂H₅", "note": "Dissociative.", "ωB97M-V": 171.1, "PBE0-D3(BJ)": 161.9, "r²SCAN-D4": 152.9, "LC-ωPBE-D3(BJ)": 173.4, "CCSD(T)": 179.3, "ωB97M-V in C-PCM": 166.8}, {"member": "Si(OH)₃–CH=CH₂", "note": "Direct.", "PBE0-D3(BJ)": 127.1, "r²SCAN-D4": 116.5, "LC-ωPBE-D3(BJ)": 142.9, "CCSD(T)": 148.7, "ωB97M-V in C-PCM": 136.9}, {"member": "Si(OH)₃–C≡CH", "note": "Associative.", "PBE0-D3(BJ)": 143.5, "r²SCAN-D4": 127.8, "LC-ωPBE-D3(BJ)": 155.7, "CCSD(T)": 161.9, "ωB97M-V in C-PCM": 155.5}, {"member": "Si(OH)₃–C₆H₅", "note": "Direct.", "PBE0-D3(BJ)": 117.9, "r²SCAN-D4": 107.6, "LC-ωPBE-D3(BJ)": 134.1, "ωB97M-V in C-PCM": 127.0}, {"member": "Si(OH)₃–CH₂OH", "note": "Dissociative.", "ωB97M-V": 186.8, "PBE0-D3(BJ)": 177.0, "r²SCAN-D4": 167.1, "LC-ωPBE-D3(BJ)": 190.4, "CCSD(T)": 196.3, "ωB97M-V in C-PCM": 183.4}, {"member": "Si(OH)₃–CH₂NH₂", "note": "Associative.", "ωB97M-V": 159.7, "PBE0-D3(BJ)": 160.3, "r²SCAN-D4": 151.7, "LC-ωPBE-D3(BJ)": 167.0, "CCSD(T)": 165.8, "ωB97M-V in C-PCM": 162.2}, {"member": "Si(OH)₃–CH₂F", "note": "Associative.", "PBE0-D3(BJ)": 189.7, "r²SCAN-D4": 176.3, "LC-ωPBE-D3(BJ)": 194.1, "CCSD(T)": 201.2, "ωB97M-V in C-PCM": 193.3}, {"member": "Si(OH)₃–CH₂Cl", "note": "Direct.", "PBE0-D3(BJ)": 194.3, "r²SCAN-D4": 179.1, "LC-ωPBE-D3(BJ)": 201.0, "CCSD(T)": 206.8, "ωB97M-V in C-PCM": 198.5}, {"member": "Si(OH)₃–CF₃", "note": "Associative.", "PBE0-D3(BJ)": 153.5, "r²SCAN-D4": 144.6, "LC-ωPBE-D3(BJ)": 160.3, "ωB97M-V in C-PCM": 168.8}]}, {"quantity": "the path's highest free energy above the separate reactants at 25 °C, in kJ/mol", "methods_and_checks": ["Each cluster is a free molecule, whose name gives the bond that breaks after a dash, or as atoms 1 and 2 of its SMILES, and one step's rate isn't a film's etch rate. The functionals' values are def2-TZVPD single points by PySCF 2.15.1, in SMD water unless another continuum is named, on B3LYP-D4's structures, which a learned potential proposed, and with B3LYP-D4's vibrations. Any CCSD(T) is Psi4 1.11's DLPNO, with MP2's correction to the basis limit and ωB97M-V's solvation. The separate reactants are the cluster alone, and the etchant with its waters, each at 1 mol/L but for water, which is pure. Every method's barrier is along the path whose top is the lowest found by ωB97M-V, though it may start from a minimum beside that path, and every method's highest free energy is on that same path, which needn't be the lowest by the other methods. These calculations missed their check against measurements. ωB97M-V's barriers are 13 kJ/mol (17%) off on average for molecules in water, and order 49 of 53 clearly different pairs rightly, but its differences are about as far off as the measured ones are large. Against films' etch rates it's 27 kJ/mol (30%) off for Si, Ge and their compounds, and 44 (54%) too low for metals' oxides. It orders only 24 of 35 clear pairs of films rightly, and wrongly makes nitride faster than silica in dilute HF, and Ge slower than Si in H₂O₂.", {"for": ["Si(OH)₃–CH₃", "Si(OH)₃–C₂H₅", "Si(OH)₃–CH=CH₂", "Si(OH)₃–C≡CH", "Si(OH)₃–C₆H₅", "Si(OH)₃–CH₂OH", "Si(OH)₃–CH₂F", "Si(OH)₃–CH₂Cl", "Si(OH)₃–CF₃"], "about": "H₃O⁺ has to stay beside the bond, and one of its own few waters attacks, so its barrier is probably higher than in a bath. "}, "Water's own path also runs in such a bath, so a barrier above water's doesn't mean that this etchant slows the step."], "members": [{"member": "Si(OH)₃–CH₃", "PBE0-D3(BJ)": 168.1, "r²SCAN-D4": 159.2, "LC-ωPBE-D3(BJ)": 179.9, "CCSD(T)": 185.5, "ωB97M-V in C-PCM": 173.4}, {"member": "Si(OH)₃–C₂H₅", "ωB97M-V": 171.1, "PBE0-D3(BJ)": 161.9, "r²SCAN-D4": 152.9, "LC-ωPBE-D3(BJ)": 173.4, "CCSD(T)": 179.3, "ωB97M-V in C-PCM": 166.8}, {"member": "Si(OH)₃–CH=CH₂", "PBE0-D3(BJ)": 127.1, "r²SCAN-D4": 116.5, "LC-ωPBE-D3(BJ)": 142.9, "CCSD(T)": 148.7, "ωB97M-V in C-PCM": 136.9}, {"member": "Si(OH)₃–C≡CH", "PBE0-D3(BJ)": 143.5, "r²SCAN-D4": 127.8, "LC-ωPBE-D3(BJ)": 155.7, "CCSD(T)": 161.9, "ωB97M-V in C-PCM": 155.5}, {"member": "Si(OH)₃–C₆H₅", "PBE0-D3(BJ)": 117.9, "r²SCAN-D4": 107.6, "LC-ωPBE-D3(BJ)": 134.1, "ωB97M-V in C-PCM": 127.0}, {"member": "Si(OH)₃–CH₂OH", "ωB97M-V": 186.8, "PBE0-D3(BJ)": 177.0, "r²SCAN-D4": 167.1, "LC-ωPBE-D3(BJ)": 190.4, "CCSD(T)": 196.3, "ωB97M-V in C-PCM": 183.4}, {"member": "Si(OH)₃–CH₂NH₂", "ωB97M-V": 117.9, "PBE0-D3(BJ)": 113.6, "r²SCAN-D4": 105.1, "LC-ωPBE-D3(BJ)": 127.2, "CCSD(T)": 122.4, "ωB97M-V in C-PCM": 110.9}, {"member": "Si(OH)₃–CH₂F", "PBE0-D3(BJ)": 189.7, "r²SCAN-D4": 176.3, "LC-ωPBE-D3(BJ)": 194.1, "CCSD(T)": 201.2, "ωB97M-V in C-PCM": 193.3}, {"member": "Si(OH)₃–CH₂Cl", "PBE0-D3(BJ)": 194.3, "r²SCAN-D4": 179.1, "LC-ωPBE-D3(BJ)": 201.0, "CCSD(T)": 206.8, "ωB97M-V in C-PCM": 198.5}, {"member": "Si(OH)₃–CF₃", "PBE0-D3(BJ)": 153.5, "r²SCAN-D4": 144.6, "LC-ωPBE-D3(BJ)": 160.3, "ωB97M-V in C-PCM": 168.8}]}]}